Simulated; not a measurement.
{"subject": "The ideal tensile strength of the Σ5 (210)[001] symmetric tilt boundary of Al (fcc), with Bi in place of Al", "series": ["Tensile strength of the Σ5 (210)[001] symmetric tilt boundary of Al (fcc) with guests, at 5.6 atoms per nm²", "Tensile strength of grain boundaries of Al (fcc) with Bi"], "method": "Plane-wave PAW DFT in VASP 6.6.1 (our patched build, which its runs name), at 0 K, without vibrations or spin–orbit coupling. A periodic bicrystal is stretched along its boundaries' normal, with its width held at the bulk's and no shear strain, and its atoms are relaxed at each step. The strength is the highest normal stress on that path. r²SCAN, PBEsol and RPBE each have a path of their own, on their own lattice and with their own random shaking. The cell is too small for a crack or a dislocation to start locally, so this is an ideal strength, far above a real one. The cell has 32 sites, is 4.0 Å across at its narrowest, and has two equivalent boundaries about 15 Å apart. Their starting form was proposed by a search on potentials, relaxed by DFT in our DFT code, and scaled to VASP's lattice. Strains count from that clean cell's height. Each boundary has one Bi atom for every 0.18 nm², started at the site that was lowest for it in a wider cell, though another may be lower at this coverage. Whether so much would gather there isn't tested. A large guest's path starts compressed, and that of a small one on a site may start stretched. The clean boundary is pulled in the same cell, which may be wider than its smallest repeat, and so weaker. The steps are of 3% strain, until the stress has fallen by a fifth, or for three steps after its highest. A bicrystal goes on past such a fall while it has slid more than it has opened, and for up to six steps after its highest while its stress is rising again. Two more, of 1.5% and 0.75%, then start from the highest point so far, and from any earlier peak that it fell a fifth from. In a bicrystal they also start wherever a steep rise broke off, if it could have passed the highest stress by a tenth within them. Each step's start is shaken by 0.02 Å, and relaxed without symmetry, by an optimiser of ours, to 0.008 eV/Å, or until its stress is 30% under the highest. So a stress that is marked as not fully relaxed shows only where we stopped, and might have fallen to nothing. No test for saddles follows, and the highest point usually lies slightly past an instability. The datasets are Al and Bi_d, the cutoff is 450 eV, and the Gaussian smearing is 0.15 eV. The bicrystal's mesh is 12×10×2. Stresses are corrected for the basis's own (Pulay) stress, which was found from the bulk's energies, and is +0.0 GPa in r²SCAN. The k-points that are listed for the lattice's runs are counted before the crystal's symmetry reduced them. The paths have no spin.", "known_errors": "In our tests, other shaking and a finer k-mesh changed 15 strengths of six boundaries by a median 2%, but one by over 10% (Cu with Bi), and moved Cu's stresses before the peak by up to 9% of its strength, and Al's by about 5%. Merely rerunning an Ir boundary that rearranges changed its strength by up to 12%. Doubling the cell's narrow side lowered the strength of Mo's Σ5 (310) by 11%, and made the Σ3 (111) of Mo and W give way sooner too, but didn't change that of NiAl's Σ5 (310). A second code, our DFT code, with the unstretched cell's height and shear relaxed, gave seven r²SCAN strengths from 5% lower to 0.5% higher. ", "lab_check": "This sort passed its lab check, of the sign of a guest's effect in metals, but with no margin. By the median of two or three boundaries, r²SCAN had the right sign for 36 of 37 pairs of guest and metal that mechanical tests find embrittled, and for 4 of 6 that they find strengthened. Three of those six changes are within 2% of zero, and it wrongly has Th weaken Ir by about 30%. Two more pairs had too few values. Most of the measurements are loose, and the strengths' sizes are unchecked.", "doubts": ["Some of these results are doubtful; see the notes after them."], "the_clean_boundary": {"strain_percent_and_stress_GPa": {"r²SCAN": [[0.0], [6.0], [9.0, 8.4], [12.0, 9.5], [15.0, 10.3], [16.5, 10.7], [17.25, 10.8], [18.0, 6.5, "not fully relaxed"]], "PBEsol": [[0.0], [6.0], [9.0, 7.4], [12.0, 8.3], [15.0, 9.1], [18.0, 9.8], [21.0, 10.2], [24.0, 10.8], [27.0, 11.0], [27.75, 7.6, "not fully relaxed"], [28.5, 7.4, "not fully relaxed"], [30.0, 7.4, "not fully relaxed"]], "RPBE": [[0.0], [6.0], [9.0, 6.7], [12.0, 7.5], [15.0, 8.2], [18.0, 8.8], [21.0, 9.1], [22.5, 9.4], [23.25, 9.5], [24.0, 6.2, "not fully relaxed"]]}, "strength_GPa": {"r²SCAN": 10.8, "PBEsol": 11.0, "RPBE": 9.5}, "r²SCAN_at_the_highest_stress": {"mean_sideways_stress_GPa": 7.5, "shear_stress_on_the_plane_GPa": 0.0}, "r²SCAN_structures": {"most_stretched_bond": {"atoms": "Al–Al", "length_A": {"at_0_percent": 3.04, "at_the_highest_stress": 3.71}, "its_nearer_atom_from_a_boundary_A": 0.0}, "roomiest_hole": {"at_0_percent": {"radius_to_the_nearest_nucleus_A": 2.3, "that_atom's_first_distance_from_a_boundary_A": 0}, "at_the_highest_stress": {"radius_to_the_nearest_nucleus_A": 2.5, "that_atom's_first_distance_from_a_boundary_A": 1}, "at_18_percent_not_fully_relaxed": {"radius_to_the_nearest_nucleus_A": 3.2, "that_atom's_first_distance_from_a_boundary_A": 0}}, "largest_sideways_slip_between_neighbours_A": {"at_the_highest_stress": 0.2, "at_18_percent_not_fully_relaxed": 0.5}}}, "the_boundary_with_Bi": {"strain_percent_and_stress_GPa": {"r²SCAN": [[0.0, -7.2], [-2.9], [6.0, 0.8], [9.0], [12.0, 4.3], [12.75, 2.9, "not fully relaxed"], [13.5, 2.6, "not fully relaxed"], [15.0, 3.4], [18.0, 2.9, "not fully relaxed"], [21.0, 4.0], [21.75, 2.4, "not fully relaxed"], [22.5, 1.8, "not fully relaxed"], [24.0, 2.6, "not fully relaxed"]], "PBEsol": [[0.0, -5.7], [-1.9], [6.0, 1.4], [9.0, 3.6], [12.0, 5.1], [15.0, 6.3], [18.0, 6.4], [18.75, 6.7], [19.5, 4.6], [21.0, 3.9, "not fully relaxed"]], "RPBE": [[0.0, -5.6], [-2.2], [6.0, 0.8], [9.0], [12.0, 4.0], [15.0], [15.75, 3.8], [16.5, 3.4, "not fully relaxed"], [18.0, 3.4, "not fully relaxed"], [21.0, 3.3, "not fully relaxed"], [24.0, 2.3, "not fully relaxed"]]}, "last_stress_before_it_first_gave_way_GPa": {"PBEsol": 6.3}, "strength_GPa": {"r²SCAN": 4.3, "PBEsol": 6.7, "RPBE": 4.9}, "r²SCAN_at_the_highest_stress": {"mean_sideways_stress_GPa": 2.9, "shear_stress_on_the_plane_GPa": 0.0}, "r²SCAN_structures": {"most_stretched_bond": {"atoms": "Al–Al", "length_A": {"at_0_percent": 2.78, "at_the_highest_stress": 3.6}, "its_nearer_atom_from_a_boundary_A": 1.4}, "roomiest_hole": {"at_0_percent": {"radius_to_the_nearest_nucleus_A": 2.5, "that_atom's_first_distance_from_a_boundary_A": 1}, "at_the_highest_stress": {"radius_to_the_nearest_nucleus_A": 2.6, "that_atom's_first_distance_from_a_boundary_A": 0}, "at_24_percent_not_fully_relaxed": {"radius_to_the_nearest_nucleus_A": 3.2, "that_atom's_first_distance_from_a_boundary_A": 0}}, "largest_sideways_slip_between_neighbours_A": {"at_the_highest_stress": 0.3, "at_24_percent_not_fully_relaxed": 5.6}}}, "result": {"strength_GPa": {"r²SCAN": 4.3, "PBEsol": 6.7, "RPBE": 4.9}, "change_from_the_clean_boundary_percent": {"r²SCAN": -59.9, "PBEsol": -38.6, "RPBE": -48.1}, "agreement": "The methods span 36% of the highest strength. In r²SCAN, PBEsol and RPBE it's weaker than the clean boundary. In PBEsol a boundary rearranged before its highest stress, so that comparison is less sure. In PBEsol that strength is of parted grains that only the guests hold. The boundary had first given way at no less than 6.3 GPa in PBEsol."}, "structure": {"about": "The bicrystal at its highest stress, relaxed in r²SCAN, in Cartesian Å. Its boundaries began near 0.5 and 0.0 of its height.", "cell": [[3.989, 0.0, 0.0], [-1.994, 4.459, 0.0], [0.0, 0.0, 33.063]], "atoms": ["Al 1.99 3.56 1.80", "Al 0.00 1.76 2.74", "Al 2.00 -0.02 3.67", "Al 2.00 2.66 4.59", "Al 0.00 0.90 5.53", "Al 0.00 3.58 6.43", "Al 2.00 1.80 7.35", "Al 0.00 0.01 8.29", "Al 0.00 2.68 9.22", "Al 2.00 0.90 10.14", "Al 2.00 3.58 11.05", "Al 0.01 1.81 11.98", "Al 0.01 4.49 12.91", "Al 2.00 2.71 13.83", "Al 0.01 0.90 14.77", "Al 0.01 0.91 18.29", "Al 2.01 2.71 19.23", "Al 0.01 4.49 20.15", "Al 0.01 1.82 21.08", "Al 2.00 3.58 22.01", "Al 2.00 0.90 22.92", "Al 0.01 2.68 23.84", "Al 0.01 0.01 24.77", "Al 2.00 1.80 25.71", "Al 0.01 3.59 26.63", "Al 0.01 0.90 27.53", "Al 2.00 2.66 28.47", "Al 2.00 -0.02 29.39", "Al 0.00 1.76 30.32", "Al 2.00 3.57 31.26", "Bi 0.02 3.68 16.54", "Bi 1.98 0.69 33.06"]}, "notes_on_the_results": {"doubts": ["In PBEsol, the boundary with Bi had parted by its highest stress, with no bond left between the grains' own atoms, so that stress is what the guest's own bonds bear across the gap, and not what the intact boundary bore."]}, "run_times": ["r²SCAN stresses of the perfect crystal, for its lattice, in VASP (1 atoms): 55 s on 16 vCPUs (AMD EPYC).", "PBEsol stresses of the perfect crystal, for its lattice, in VASP (1 atoms): 21 s on 16 vCPUs (AMD EPYC).", "RPBE stresses of the perfect crystal, for its lattice, in VASP (1 atoms): 25 s on 16 vCPUs (Intel Xeon).", "r²SCAN relaxation in VASP, 22 runs (32 atoms): 599 to 7,676 s each on 32 vCPUs (AMD EPYC, Intel Xeon).", "PBEsol relaxation in VASP, 23 runs (32 atoms): 300 to 3,598 s each on 32 vCPUs (AMD EPYC, Intel Xeon).", "RPBE relaxation in VASP, 22 runs (32 atoms): 335 to 3,463 s each on 32 vCPUs (AMD EPYC, Intel Xeon)."]}